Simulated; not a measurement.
{"material": "Pm-3m HfRu(110) on P2₁/m Bi₂In₄S₉(001)", "family": "metals on semiconductors and insulators", "design": {"substrate": "Bi2In4S9", "film": "HfRu", "fit": 1}, "method": "One abrupt interface between two stoichiometric slabs in vacuum, at 0 K, with the film strained to the substrate. Indices are on the axes of each space group's standard setting. Each crystal was relaxed beforehand in r²SCAN+rVV10 in VASP. The learned potential PET-MAD ranked its faces and endings, and with D3 chose the arrangement, and but for magnetic metals and some other magnets set the film's thinning and inner displacements and each slab's far face, which DFT holds as they are. r²SCAN+rVV10 in our DFT code (PAW, 480 eV, dipole correction) relaxed up to 6 Å on each side of the interface, and the same atoms of each slab alone, for up to three pairs of endings. The values are those of the pair with the highest work of separation less the cost of its two cuts, which is the potential's less what the bare slabs gain in DFT. Band edges are those of the unstrained bulk crystals in HSE06, plus any spin–orbit shift, lined up by the atoms' potentials in each slab's middle, and followed to the interface along any field there. The spin–orbit shifts of Bi₂In₄S₉ are HSE06's own, on that build. They're how far the whole zone's edges move, against the mean potential, when the coupling is turned on.", "check_against_measurements": {"summary": "The barriers were compared with published measurements on 249 pairs, whatever face was measured and with a pair's two barriers related by its measured gap, and were 0.45 eV off for electrons and 0.53 for holes (root mean square), with the largest misses on wide gaps. Their differences between two substrates under one metal beat predicting none, though for electrons only narrowly without the gaps of over 5 eV, but those between two metals on one substrate didn't: they were 0.44 eV off against 0.38, though 70% of those measured at 0.2 eV or more had the right sign. The works were compared with those of 62 pairs, mostly from liquid drops on ceramics or glass and then raised by 28% (the median by which the solid metals' calculated surface energies exceed their liquids' measured surface tensions), and were 0.76 J/m² too high on average, most of all on nitrides, SiC and diamond, and their differences were worse than predicting none (1.04 against 0.54 J/m²). The dipole is unchecked. Where two metals' barriers were calculated to differ by 0.65 eV or more, the measured difference was typically a third of that, so a ranking of metals is the calculation's, and may not hold in real contacts. The 25 electron barriers that were calculated at 0.6 eV or less, with 1.5 eV or more for holes, were 0.5 eV too low on average. About a fifth of the library was added after this comparison: most of its magnets, ordered alloys and semimetals, every crystal of over 24 atoms, and those with Pr, Nd or a noble gas. Eleven electron barriers with those metals, seven of them Cr's, were then 0.77 eV off, or 0.43 without Cr on BN, which was 2.2 eV too low. Three more were stopped unfinished.", "properties": {"electron barrier": {"bar": "missed, with an error in a change of substrate of 0.63 eV, against a bar of 0.40 and 1.31 for predicting no change", "least_change_taken_as_resolved": "0.65 eV"}, "hole barrier": {"bar": "missed, with an error in a change of substrate of 0.80 eV, against a bar of 0.40 and 1.71 for predicting no change", "least_change_taken_as_resolved": "0.8 eV"}}, "failed": {"a barrier's change between two metals on one substrate": "an error of 0.44 eV, against a bar of 0.40 and 0.38 for predicting no change", "work of separation": "an error in a change of 1.04 J/m², against a bar of 0.45 and 0.54 for predicting no change"}}, "known_limit": "Against measurements of liquid metals on crystals with a gap, this method's works of separation did worse than predicting no change. They are those of ideal, clean faces, and can be many times the measured ones, above all on diamond, SiC and nitrides.", "warnings": ["Only those faces of Bi₂In₄S₉ that have small cells were tried, so it may have one of lower energy.", "Nothing tests how far the two crystals would react in time, or whether this interface could be grown. Other faces, endings or oxygen contents can give very different values."], "caution": "Some of these results are doubtful; see the notes after them.", "substrate": {"formula": "Bi2In4S9", "space_group": "P2_1/m", "lattice_lengths_A": [11.127, 3.925, 16.244], "face": "(001)", "cells_in_the_ending": 1, "outer_planes_before_relaxing": "S, BiS at 0.4 Å, In at 0.8 Å, S at 1.8 Å", "on_the_relaxed_bare_face": "each element's outermost atom lies at a depth of 0.0 Å for S, 0.9 Å for In and 1.4 Å for Bi", "hse06_gap_eV": 2.17, "r2scan_rvv10_gap_without_spin_orbit_coupling_eV": 2.06, "spin_orbit_coupling_included": true, "bare_ionisation_energy_eV": 6.45, "bare_electron_affinity_eV": 4.27}, "film": {"formula": "HfRu", "space_group": "Pm-3m", "lattice_lengths_A": [3.219, 3.219, 3.219], "face": "(110)", "cells_in_the_ending": 1, "outer_planes_before_relaxing": "HfRu, HfRu at 2.3 Å", "on_the_relaxed_bare_face": "each element's outermost atom lies at a depth of 0.0 Å for Hf and 0.2 Å for Ru", "note": "The lattice lengths are the unstrained crystal's, and the bare levels the strained film's.", "bare_work_function_eV": 4.49}, "fit": "6 cells of HfRu(110) on 2 of Bi₂In₄S₉(001), with [1-12] along [010], in 87.3 Å² and 192 atoms; the film is strained by −0.2% and −0.5% in the plane and +0.4% along its normal", "values": {"electron_barrier_eV": 0.23, "hole_barrier_eV": 1.94, "work_of_separation_J_per_m2": 2.58, "shortest_distance_across_A": 2.36, "interface_dipole_eV": -0.01}, "standard_errors": {}, "definitions": {"electron_barrier_eV": "The substrate's conduction edge less the Fermi level.", "hole_barrier_eV": "The Fermi level less the substrate's valence edge.", "work_of_separation_J_per_m2": "The energy to part the interface into two relaxed slabs, with the film still strained.", "shortest_distance_across_A": "The shortest distance between an atom of the substrate and one of the film.", "interface_dipole_eV": "How far joining raises the film's levels against the substrate's, from where a common vacuum level puts them."}, "search": ["the learned potential PET-MAD, with D3's dispersion, relaxed 30 placings of 3 pairs of endings, and has a work of separation of 2.61 J/m² for this one", "Bi₂In₄S₉ ends, before relaxing and in one cell of its face, in S, BiS at 0.4 Å, In at 0.8 Å, S at 1.8 Å", "HfRu ends, before relaxing and in one cell of its face, in HfRu, HfRu at 2.3 Å"], "other_endings": ["in the same DFT with Bi₂In₄S₉ ending in Bi, InS₂ at 0.3 Å, S at 0.7 Å, S at 2.6 Å, which ranks 0.19 J/m² behind: electron barrier −0.10 eV, hole barrier 2.27 eV, dipole +0.48 eV and work of separation 2.42 J/m², with a bare ionisation energy of 6.28 eV for Bi₂In₄S₉ and Ru–S nearest across (its joined cell's furthest atom, of S, moved 1.88 Å; less sure, for a negative barrier, a rearranged joined cell and the start of a reaction or of mixing)", "in the same DFT with Bi₂In₄S₉ ending in Bi, S at 0.3 Å, S at 2.6 Å, InS at 3.0 Å (the cut goes through a plane of InS₂, and leaves it partly filled, with S), which ranks 0.37 J/m² behind: electron barrier 0.74 eV, hole barrier 1.43 eV, dipole +1.19 eV and work of separation 2.29 J/m², with a bare ionisation energy of 4.73 eV for Bi₂In₄S₉ and Ru–S nearest across (its joined cell's furthest atom, of Bi, moved 3.16 Å; less sure, for a field in a slab, states deep in a bare slab's gap, a rearranged joined cell, a rearranged bare slab and the start of a reaction or of mixing)"], "bonding": "shortest distance across 2.36 Å (Ru–S, the film's atom first); contacts within 1.17 times their covalent radii and 0.7 Å of both atoms' shortest: Ru–S 4.6 per nm² at 2.36–2.43 Å, Hf–S 9.2 per nm² at 2.54–2.66 Å, Ru–In 2.3 per nm² at 2.58–3.02 Å, Ru–Bi 1.1 per nm² at 2.75 Å, Hf–In 1.1 per nm² at 3.12 Å, Hf–Bi 1.1 per nm² at 3.16 Å", "structure": {"cell_A": [[7.85, 0.0, 0.0], [0.0, 11.127, 0.0], [0.0, 0.0, 57.6]], "symbols": "S S Bi In S In S S S In Bi S S In S S In S S Bi In S S S In S In Bi S S S S Bi In S In S S S In Bi S S In S S In S S Bi In S S S In S In Bi S S S S Bi In S In S S S In Bi S S In S S In S S Bi In S S S In S In Bi S S S S Bi In S In S S S In Bi S S In S S In S S Bi In S S S In S In Bi S S Hf Ru Hf Ru Hf Ru Hf Ru Hf Ru Hf Ru Hf Ru Hf Ru Hf Ru Hf Ru Hf Ru Hf Ru Hf Ru Hf Ru Hf Ru Hf Ru Hf Ru Hf Ru Hf Ru Hf Ru Hf Ru Hf Ru Hf Ru Hf Ru Hf Ru Hf Ru Hf Ru Hf Ru Hf Ru Hf Ru Hf Ru Hf Ru Hf Ru Hf Ru Hf Ru Hf Ru", "substrate_atoms": 120, "positions_from_the_learned_potential_A": [[2.93, 2.21, 6.55], [0.99, 8.76, 7.06], [0.99, 0.07, 7.96], [0.97, 3.62, 7.43], [2.94, 5.41, 7.85], [2.95, 7.98, 8.67], [2.95, 10.5, 9.62], [0.98, 3.0, 9.91], [0.98, 7.21, 10.21], [2.94, 4.55, 10.29], [0.98, 10.96, 12.34], [2.94, 5.21, 12.67], [2.94, 1.67, 12.68], [0.98, 6.85, 12.71], [2.94, 8.85, 13.06], [0.98, 10.97, 14.93], [2.94, 1.84, 15.28], [0.98, 7.02, 15.3], [0.98, 3.49, 15.32], [2.94, 8.86, 15.65], [0.98, 4.77, 17.4], [2.94, 0.72, 17.52], [2.94, 6.06, 18.19], [0.98, 9.23, 19.05], [0.98, 0.73, 19.13], [0.98, 3.29, 19.52], [2.94, 4.76, 20.54], [2.94, 8.91, 20.85], [2.94, 0.43, 21.02], [0.98, 6.32, 21.36], [2.94, 3.59, 22.82], [0.98, 9.48, 23.16], [0.98, 1.0, 23.34], [0.98, 5.15, 23.65], [2.94, 6.63, 24.67], [2.94, 9.18, 25.06], [2.94, 0.69, 25.14], [0.98, 3.85, 25.99], [0.98, 9.19, 26.66], [2.94, 5.14, 26.78], [0.98, 1.05, 28.54], [2.94, 6.42, 28.87], [2.94, 2.89, 28.88], [0.98, 8.07, 28.91], [2.94, 10.07, 29.26], [0.98, 1.06, 31.13], [2.94, 3.06, 31.48], [0.98, 8.24, 31.5], [0.98, 4.71, 31.52], [2.94, 10.08, 31.85], [1.04, 6.16, 33.51], [2.97, 1.8, 33.71], [2.92, 7.4, 34.41], [1.1, 10.45, 35.1], [0.99, 1.88, 35.19], [0.98, 4.4, 35.56], [2.92, 4.67, 37.18], [3.05, 9.67, 37.0], [1.13, 1.66, 37.73], [1.19, 7.25, 37.67], [6.86, 2.21, 6.55], [4.91, 8.76, 7.06], [4.91, 0.07, 7.96], [4.9, 3.62, 7.43], [6.86, 5.41, 7.85], [6.87, 7.98, 8.67], [6.87, 10.5, 9.62], [4.9, 3.0, 9.91], [4.91, 7.21, 10.21], [6.87, 4.55, 10.29], [4.91, 10.96, 12.34], [6.87, 5.21, 12.67], [6.87, 1.67, 12.68], [4.91, 6.85, 12.71], [6.87, 8.85, 13.06], [4.91, 10.97, 14.93], [6.87, 1.84, 15.28], [4.91, 7.02, 15.3], [4.91, 3.49, 15.32], [6.87, 8.86, 15.65], [4.91, 4.77, 17.4], [6.87, 0.72, 17.52], [6.87, 6.06, 18.19], [4.91, 9.23, 19.05], [4.91, 0.73, 19.13], [4.91, 3.29, 19.52], [6.87, 4.76, 20.54], [6.87, 8.91, 20.85], [6.87, 0.43, 21.02], [4.91, 6.32, 21.36], [6.87, 3.59, 22.82], [4.91, 9.48, 23.16], [4.91, 1.0, 23.34], [4.91, 5.15, 23.65], [6.87, 6.63, 24.67], [6.87, 9.18, 25.06], [6.87, 0.69, 25.14], [4.91, 3.85, 25.99], [4.91, 9.19, 26.66], [6.87, 5.14, 26.78], [4.91, 1.05, 28.54], [6.87, 6.42, 28.87], [6.87, 2.89, 28.88], [4.91, 8.07, 28.91], [6.87, 10.07, 29.26], [4.91, 1.06, 31.13], [6.87, 3.06, 31.48], [4.91, 8.24, 31.5], [4.91, 4.71, 31.52], [6.87, 10.08, 31.85], [4.82, 6.23, 33.45], [6.88, 1.83, 33.7], [6.85, 7.06, 34.61], [5.01, 10.4, 35.26], [4.95, 1.81, 35.19], [4.76, 4.4, 35.45], [6.7, 5.39, 36.83], [7.12, 9.42, 36.64], [5.09, 1.92, 37.72], [4.94, 7.51, 37.65], [1.81, 9.18, 51.05], [1.81, 0.83, 50.82], [0.5, 11.03, 48.75], [3.12, 10.1, 48.7], [1.81, 9.18, 46.41], [1.81, 0.83, 46.41], [0.5, 11.03, 44.12], [3.12, 10.1, 44.13], [1.81, 9.17, 41.81], [1.8, 0.83, 41.81], [0.49, 11.01, 39.44], [3.11, 10.13, 39.68], [1.81, 3.61, 51.05], [1.81, 6.39, 50.82], [0.5, 5.47, 48.75], [3.12, 4.54, 48.7], [1.81, 3.61, 46.41], [1.81, 6.39, 46.41], [0.5, 5.47, 44.12], [3.12, 4.54, 44.14], [1.81, 3.59, 41.83], [1.81, 6.4, 41.83], [0.54, 5.43, 39.48], [3.13, 4.53, 39.74], [4.43, 11.03, 51.05], [4.43, 2.68, 50.82], [3.12, 1.76, 48.75], [5.73, 0.83, 48.7], [4.42, 11.03, 46.41], [4.42, 2.69, 46.41], [3.12, 1.75, 44.13], [5.73, 0.83, 44.14], [4.41, 11.06, 41.81], [4.43, 2.68, 41.82], [3.11, 1.77, 39.32], [5.78, 0.74, 39.67], [4.43, 5.47, 51.05], [4.43, 8.24, 50.82], [3.12, 7.32, 48.75], [5.73, 6.39, 48.7], [4.42, 5.47, 46.41], [4.42, 8.25, 46.41], [3.11, 7.32, 44.13], [5.73, 6.39, 44.13], [4.44, 5.48, 41.82], [4.43, 8.24, 41.79], [3.1, 7.27, 39.4], [5.8, 6.33, 39.59], [7.05, 1.76, 51.05], [7.05, 4.54, 50.82], [5.74, 3.61, 48.75], [0.5, 2.68, 48.7], [7.04, 1.76, 46.41], [7.04, 4.54, 46.41], [5.73, 3.61, 44.12], [0.5, 2.69, 44.14], [7.04, 1.75, 41.81], [7.04, 4.55, 41.84], [5.74, 3.64, 39.46], [0.45, 2.76, 39.7], [7.05, 7.32, 51.05], [7.05, 10.1, 50.82], [5.74, 9.18, 48.75], [0.5, 8.25, 48.7], [7.04, 7.32, 46.41], [7.04, 10.1, 46.41], [5.73, 9.18, 44.12], [0.5, 8.25, 44.13], [7.05, 7.31, 41.81], [7.04, 10.1, 41.85], [5.7, 9.19, 39.52], [0.46, 8.31, 39.67]], "relaxed_positions_A": [[2.93, 2.21, 6.55], [0.99, 8.76, 7.06], [0.99, 0.07, 7.96], [0.97, 3.62, 7.43], [2.94, 5.41, 7.85], [2.95, 7.98, 8.67], [2.95, 10.5, 9.62], [0.98, 3.0, 9.91], [0.98, 7.21, 10.21], [2.94, 4.55, 10.29], [0.98, 10.96, 12.34], [2.94, 5.21, 12.67], [2.94, 1.67, 12.68], [0.98, 6.85, 12.71], [2.94, 8.85, 13.06], [0.98, 10.97, 14.93], [2.94, 1.84, 15.28], [0.98, 7.02, 15.3], [0.98, 3.49, 15.32], [2.94, 8.86, 15.65], [0.98, 4.77, 17.4], [2.94, 0.72, 17.52], [2.94, 6.06, 18.19], [0.98, 9.23, 19.05], [0.98, 0.73, 19.13], [0.98, 3.29, 19.52], [2.94, 4.76, 20.54], [2.94, 8.91, 20.85], [2.94, 0.43, 21.02], [0.98, 6.32, 21.36], [2.94, 3.59, 22.82], [0.98, 9.48, 23.16], [0.98, 1.0, 23.34], [0.98, 5.15, 23.65], [2.94, 6.63, 24.67], [2.94, 9.18, 25.06], [2.94, 0.69, 25.14], [0.98, 3.85, 25.99], [0.98, 9.19, 26.66], [2.94, 5.14, 26.78], [0.98, 1.05, 28.54], [2.94, 6.42, 28.87], [2.94, 2.89, 28.88], [0.98, 8.07, 28.91], [2.94, 10.07, 29.26], [0.98, 1.06, 31.13], [2.94, 3.06, 31.48], [0.98, 8.24, 31.5], [0.98, 4.71, 31.52], [2.94, 10.08, 31.85], [1.04, 6.1, 33.56], [2.96, 1.82, 33.7], [2.92, 7.41, 34.36], [1.08, 10.46, 35.17], [0.98, 1.88, 35.2], [0.97, 4.4, 35.57], [2.92, 4.69, 37.19], [3.06, 9.55, 36.98], [1.13, 1.69, 37.75], [1.18, 7.25, 37.68], [6.86, 2.21, 6.55], [4.91, 8.76, 7.06], [4.91, 0.07, 7.96], [4.9, 3.62, 7.43], [6.86, 5.41, 7.85], [6.87, 7.98, 8.67], [6.87, 10.5, 9.62], [4.9, 3.0, 9.91], [4.91, 7.21, 10.21], [6.87, 4.55, 10.29], [4.91, 10.96, 12.34], [6.87, 5.21, 12.67], [6.87, 1.67, 12.68], [4.91, 6.85, 12.71], [6.87, 8.85, 13.06], [4.91, 10.97, 14.93], [6.87, 1.84, 15.28], [4.91, 7.02, 15.3], [4.91, 3.49, 15.32], [6.87, 8.86, 15.65], [4.91, 4.77, 17.4], [6.87, 0.72, 17.52], [6.87, 6.06, 18.19], [4.91, 9.23, 19.05], [4.91, 0.73, 19.13], [4.91, 3.29, 19.52], [6.87, 4.76, 20.54], [6.87, 8.91, 20.85], [6.87, 0.43, 21.02], [4.91, 6.32, 21.36], [6.87, 3.59, 22.82], [4.91, 9.48, 23.16], [4.91, 1.0, 23.34], [4.91, 5.15, 23.65], [6.87, 6.63, 24.67], [6.87, 9.18, 25.06], [6.87, 0.69, 25.14], [4.91, 3.85, 25.99], [4.91, 9.19, 26.66], [6.87, 5.14, 26.78], [4.91, 1.05, 28.54], [6.87, 6.42, 28.87], [6.87, 2.89, 28.88], [4.91, 8.07, 28.91], [6.87, 10.07, 29.26], [4.91, 1.06, 31.13], [6.87, 3.06, 31.48], [4.91, 8.24, 31.5], [4.91, 4.71, 31.52], [6.87, 10.08, 31.85], [4.81, 6.16, 33.51], [6.89, 1.83, 33.67], [6.85, 7.08, 34.59], [4.98, 10.42, 35.23], [4.95, 1.81, 35.19], [4.8, 4.39, 35.48], [6.72, 5.43, 36.87], [7.07, 9.46, 36.69], [5.09, 1.91, 37.74], [4.95, 7.47, 37.66], [1.81, 9.16, 51.04], [1.82, 0.81, 50.81], [0.51, 11.02, 48.74], [3.12, 10.09, 48.69], [1.81, 9.16, 46.4], [1.81, 0.82, 46.4], [0.5, 11.02, 44.11], [3.12, 10.09, 44.13], [1.81, 9.16, 41.81], [1.8, 0.82, 41.84], [0.5, 11.01, 39.47], [3.11, 10.1, 39.67], [1.81, 3.6, 51.04], [1.82, 6.38, 50.81], [0.51, 5.46, 48.74], [3.12, 4.53, 48.69], [1.81, 3.6, 46.4], [1.81, 6.38, 46.4], [0.5, 5.46, 44.12], [3.12, 4.53, 44.14], [1.82, 3.57, 41.85], [1.81, 6.39, 41.85], [0.53, 5.43, 39.51], [3.12, 4.53, 39.76], [4.43, 11.02, 51.04], [4.43, 2.67, 50.81], [3.12, 1.75, 48.74], [5.74, 0.82, 48.69], [4.42, 11.02, 46.4], [4.42, 2.67, 46.4], [3.12, 1.74, 44.12], [5.73, 0.82, 44.14], [4.41, 11.05, 41.81], [4.43, 2.67, 41.84], [3.11, 1.75, 39.35], [5.79, 0.71, 39.65], [4.43, 5.46, 51.04], [4.43, 8.23, 50.81], [3.12, 7.31, 48.74], [5.74, 6.38, 48.69], [4.42, 5.45, 46.4], [4.42, 8.24, 46.4], [3.12, 7.31, 44.12], [5.73, 6.39, 44.14], [4.44, 5.46, 41.84], [4.43, 8.22, 41.83], [3.1, 7.26, 39.45], [5.81, 6.31, 39.61], [7.05, 1.75, 51.04], [7.05, 4.52, 50.81], [5.74, 3.6, 48.74], [0.5, 2.67, 48.69], [7.04, 1.75, 46.4], [7.04, 4.53, 46.4], [5.74, 3.6, 44.12], [0.5, 2.67, 44.14], [7.03, 1.74, 41.81], [7.04, 4.54, 41.86], [5.73, 3.63, 39.49], [0.42, 2.8, 39.71], [7.05, 7.31, 51.04], [7.05, 10.09, 50.81], [5.74, 9.16, 48.74], [0.5, 8.23, 48.69], [7.04, 7.31, 46.4], [7.04, 10.09, 46.4], [5.73, 9.17, 44.11], [0.5, 8.24, 44.13], [7.05, 7.31, 41.81], [7.03, 10.09, 41.85], [5.69, 9.19, 39.53], [0.43, 8.35, 39.65]], "largest_force_eV_per_A": 0.032}, "notes_on_the_results": {"warnings": ["The slab of Bi₂In₄S₉ carries a field, by which its levels are put 0.20 eV lower at the interface than in its middle. The values are less sure for that.", "The joined cell has rearranged, moving an atom of S in Bi₂In₄S₉ by 1.9 Å, and another search could end elsewhere.", "The crystals have begun to react or mix, and the values include that. These atoms have lost at least half of their shortest bonds to their own crystal, and are bonded to the other: 3 S of Bi₂In₄S₉ (from In to Ru).", "The comparison with measurements had no search of the whole zone, and took every spin–orbit shift from r²SCAN, so it doesn't test how the edges of Bi₂In₄S₉ are found here."]}, "run_times": ["structure search with the learned potential PET-MAD and D3 (192 atoms): 727 s on 16 vCPUs (AMD EPYC).", "r²SCAN+rVV10 potentials and edges of a bulk crystal in our DFT code (30 atoms): 28 s on 16 vCPUs (AMD EPYC).", "HSE06 band edges of a bulk crystal in our DFT code (30 atoms): 12 s on 60 vCPUs (AMD EPYC).", "r²SCAN+rVV10 relaxation of a slab in our DFT code, 7 runs (72 to 192 atoms): 94 to 3,374 s each on 16 vCPUs (AMD EPYC, Intel Xeon).", "r²SCAN+rVV10 single point of a slab in our DFT code, 3 runs (192 atoms): 844 to 1,814 s each on 60 vCPUs (Intel Xeon).", "r²SCAN+rVV10 single point of a slab in our DFT code, 4 runs (72 to 120 atoms): 94 to 215 s each on 16 vCPUs (AMD EPYC, Intel Xeon).", "HSE06 band edges of Bi₂In₄S₉, at listed points and over the zone, in our DFT code (30 atoms): 33 s on 16 vCPUs (AMD EPYC).", "HSE06 band edges of Bi₂In₄S₉ over the zone, without and with spin–orbit coupling, each started from r²SCAN, in our DFT code (30 atoms): 1,197 s on 16 vCPUs (Intel Xeon)."]}